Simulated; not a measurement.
{"formula": "Ca3Zn(SeO3)4", "space_group": "I4_1/a", "property": "Bader charges", "method": {"name": "r²SCAN, with Bader's analysis of the density", "program": "our DFT code", "known_error": "In our tests on over 100 crystals, our DFT code's and VASP's mean charges of an element differed by 0.01 e in the median, and by about 0.3 e at most, in perchlorates, where our DFT code's match a calculation with all the electrons."}, "notes": ["A Bader charge is not an oxidation state: in a salt it's usually smaller, and in an alloy it also counts how the atoms share the space.", "Our own script averages the atoms' charges, and gives any maximum of the density on a bond between two like atoms of a non-metal or metalloid to those atoms.", "The remaining notes are on the crystal's structure and ground state.", "The gap in r²SCAN is typically 20 to 30% too narrow, by our tests."], "values": {"mean_charges_e": {"Ca": 1.67, "Zn": 1.35, "Se": 2.04, "O": -1.21}, "mean_basin_volumes_Å3": {"Ca": 12.1, "Zn": 11.5, "Se": 18.1, "O": 16.5}}, "structure": {"origin_choice": 2, "cell": {"a": 7.559, "c": 22.613}, "sites": [["Ca", "4a", 0, 0.25, 0.125], ["Ca", "8e", 0, 0.25, 0.3006], ["Zn", "4b", 0, 0.25, 0.625], ["Se", "16f", 0.1673, 0.0699, 0.4413], ["O", "16f", 0.0833, 0.4454, 0.8753], ["O", "16f", 0.0974, 0.0623, 0.6751], ["O", "16f", 0.129, 0.3959, 0.0306]], "relaxed_in": "r²SCAN", "starting_structure": "a guess, made by putting other elements into another crystal's structure, and relaxing or resizing it with learned potentials"}, "ground_state": {"method": "r²SCAN", "program": "our DFT code", "energy_above_hull_meV_per_atom": 0, "magnetic_order": "none"}, "run_times": {"this_property": ["Our DFT code, r²SCAN single point with Bader charges (40 atoms, 75 k-points): 15 s on 16 vCPUs (AMD EPYC)."]}}